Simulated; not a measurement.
{"film": "amorphous Ga–Zn oxide (Ga:Zn = 1:5)", "defect": "one added Cl", "series": "Added Cl atoms in amorphous Ga–Zn oxide (Ga:Zn = 1:5), from site to site", "method": "Plane-wave PAW DFT in our DFT code, at the one k-point (¼, ¼, ¼) and at the film's own fixed lattice. r²SCAN found the structures, with the middle of a smooth cutoff at 330 eV in the searches and then at 540 eV. HSE06, DD-PBE0 and HISS are single points at those structures, at 510 eV. DD-PBE0 has 1/ε∞ = 0.288 of exact exchange, by the film's calculated ε∞, and HISS is a double range-separated hybrid. An even number of electrons was relaxed without spin, and then tested for a lower magnetic state in r²SCAN, but not in the hybrids. \"HSE06, relaxed\" is no single point, but has each structure converged again in HSE06. At each charge DFT relaxed starting structures about the site. Where a first round of those gave a form of the wanted sort, with an even number of electrons, a learned potential proposed more. The lowest form of that sort was taken, which needn't be the lowest in the cell. Where hops were searched, it then settled, step by step, into any lower minimum that it reaches with its charge kept, either over less than 0.2 eV or, if that minimum is no hop away, by a way no higher than its lowest hop. The film wasn't annealed about it. Only the ion Cl⁻ was searched, between the film's atoms or in the place of an O that it pushes out. The first starts lay within about 3.5 Å of the chosen O, and were followed wherever they relaxed to. A hop moves the defect by over 1.5 Å, or changes which anions are bonded to each other. It keeps its charge all the way, and in r²SCAN has a barrier back of at least 0.15 eV. Ways on which the charge leaves for a band weren't aimed at, and don't count. A move of under 2.5 Å counts only if the ion both loses a metal and gains one. Changing places with an O was hardly searched. A hop may only cross the void that it's in, and leaving that can take several times as much, so the lowest doesn't show how mobile it is. A hop's barrier is r²SCAN's highest saddle over the start, with no zero-point energy or correction for images. Where it has several, those within 0.1 eV of that one were tested too, and some lower ones, as where its prefactor is large. Its rate adds the waiting time over any of them that lengthens the wait by a quarter or more in some method. An untested one may still be the slowest. A rate is along that one way, and counts no time in any minimum but the start. A hop's end may fall further. A single hop may be undone, so these aren't the activation energies of diffusion. Climbing-image nudged elastic bands (NEBs) ran towards the likeliest neighbouring minima. A saddle was sought at each hump, and any that converged was relaxed down both sides, until saddles, or NEBs with no hump, joined the two ends, or a few rounds had run. The lowest hops found are given, with each sort of end in turn. Rates are from harmonic transition-state theory with quantum modes and no thermal expansion, times Skodje and Truhlar's tunnelling factor for a parabolic barrier. A prefactor is one saddle's rate divided by exp(−barrier/kT), so it includes the zero-point energy, which the barrier leaves out. Every method's rate has r²SCAN's prefactor, in which any other mode within 15 cm⁻¹ of zero counts as 15. The modes are the whole cell's, at the lower cutoff. Structures and charges are r²SCAN's. A way that was still unjoined after a few rounds of NEBs was dropped, unless those put it under every joined hop, in which case more were run. In, Ga and Zn count as bonded to O, F or N within 2.65, 2.35 and 2.5 Å, and to Cl within 0.35 more. Two anions are bonded within 2.1 Å, or 2.3 with Cl. A metal's count of O leaves out an added O₂. Its bond to O is broken or made if it passes that length by 0.15 Å on both sides.", "film's_making": "The film is modelled by 7 cubic, periodic and stoichiometric cells of 150 atoms, with no surface and no hydrogen of their own. A learned potential cooled each from a melt, at 30 K/ps from 1,900 to 700 K, at no pressure. Most compositions were cooled more slowly, but those like this one then tend to crystallise. 1 more of this film's cells was dropped for beginning to crystallise. r²SCAN relaxed the cells to zero pressure, though a cube keeps a shear stress of about 1 GPa, and aged them: it put a vacancy (neutral, and +2) or a proton at each O, or a hydride beside each metal atom, relaxed, undid that and relaxed again, and kept any form that was over 0.04 eV lower with no O–O or metal–metal bond. A wider search can still find lower ones. A sputtered or ALD film isn't made so, and its structure may differ.", "known_errors": "At 14 sites of seven such defects in two compositions, r²SCAN's search was repeated with about twice the starts and paths. Two, of F and Cl in an O's place, found lower starts and hadn't ended. Of the others' 14 lowest barriers, eight stayed within 0.05 eV, and six fell, by 3 to 23%, so a lower hop is often missed. Converged again in cells four times as large, in r²SCAN at the lower cutoff, 13 barriers moved by 0.06 eV (root mean square; 4% of their mean), and one of them by about 20%. Another, which moves 26 atoms, didn't converge there. At the same structures, 94 r²SCAN barriers, none of them O₂'s, differed in VASP by 0.05 eV (root mean square; 4% of their mean), and the oxide ion's by 9%. Against the RPA at the same structures, 131 barriers of F, Cl, N₂ and the oxide ion differed by 8% in r²SCAN, 4% in HSE06, 5% in DD-PBE0 and 14% in HISS (root mean squares, over their mean of 1.3 eV). These defects' prefactors weren't tested, and nor was the harmonic approximation.", "lab_check": "We know of no measured barrier or rate that is surely this defect's, so these values are unchecked.", "cell": {"atoms": "Ga12 Zn60 O78", "side_Å": 12.46, "film's_density_g/cm³": 5.27}, "site": "cell 4, site 130, an O that was chosen at random, apart from its cell's others", "charges": [{"charge": "−1", "start": {"it_is": "a chloride ion", "its_anions": [{"atom": "Cl", "its_metals_(and_how_many_O_each_has)": "Zn at 2.29 Å (3 O), Zn at 2.41 Å (4 O)", "Bader_charge_e": -0.69}]}, "search": "21 relaxations at neighbouring places, 35 NEBs and 23 saddles, some of which may be the same", "hops": [{"hop": "Cl moves to another place", "its_move_Å": 3.84, "its_metals": {"kept": "none", "lost": "Zn2", "gained": "GaZn"}, "saddles_on_the_way": 1, "film's_change": {"furthest_move": "Cl by 3.84 Å", "move_over_0.5_Å": "1 Cl, 5 O and 2 Zn", "bonds_broken": "1 Ga–O and 2 Zn–O", "bonds_made": "4 Zn–O"}, "saddle": {"its_unstable_mode_moves_most": "Cl", "its_anions": [{"atom": "Cl", "its_metals_(and_how_many_O_each_has)": "Ga at 2.33 Å (4 O), Zn at 2.49 Å (3 O), Zn at 2.74 Å (3 O)", "Bader_charge_e": -0.66}], "atoms_within_3.5_Å_of_the_moving_Cl_xyz": "Cl 0.00 0.00 0.00; Ga -2.30 0.38 -0.04; Zn 0.97 -0.58 2.21; Zn 0.80 -2.61 -0.32; O -2.35 -0.67 1.49; O 1.97 -1.58 -1.37; O 2.48 0.35 1.45; O -1.93 1.44 -1.61; Ga 2.89 -0.45 -0.17; O 0.92 -2.51 1.61; Zn -0.45 2.43 -2.32; O 1.06 2.97 -1.36", "imaginary_wavenumber_cm⁻¹": 49}, "end": {"it_is": "a chloride ion", "its_anions": [{"atom": "Cl", "its_metals_(and_how_many_O_each_has)": "Zn at 2.35 Å (3 O), Ga at 2.44 Å (4 O)", "Bader_charge_e": -0.68}]}, "end_over_the_start_eV": {"r²SCAN": 1.61, "HSE06": 1.64, "DD-PBE0": 1.63, "HISS": 1.63, "HSE06, relaxed": 1.63}, "barrier_eV": {"r²SCAN": 1.86, "HSE06": 1.88, "DD-PBE0": 1.88, "HISS": 1.89, "HSE06, relaxed": 1.88}, "barrier's_range_across_methods": {"eV": 0.02, "percent_of_their_mean": 1}, "zero-point_change_eV": 0.03, "rates": {"100 °C": {"prefactor_THz": 4.7, "log10_of_the_rate_per_second": {"r²SCAN": -12.5, "HSE06": -12.8, "DD-PBE0": -12.7, "HISS": -12.8, "HSE06, relaxed": -12.7}, "range_in_decades": 0.3}, "250 °C": {"prefactor_THz": 5.7, "log10_of_the_rate_per_second": {"r²SCAN": -5.2, "HSE06": -5.4, "DD-PBE0": -5.3, "HISS": -5.4, "HSE06, relaxed": -5.3}, "range_in_decades": 0.2}, "400 °C": {"prefactor_THz": 6.2, "log10_of_the_rate_per_second": {"r²SCAN": -1.2, "HSE06": -1.3, "DD-PBE0": -1.3, "HISS": -1.3, "HSE06, relaxed": -1.3}, "range_in_decades": 0.2}}}, {"hop": "Cl moves to another place", "its_move_Å": 2.08, "its_metals": {"kept": "none", "lost": "Zn2", "gained": "Ga"}, "saddles_on_the_way": 1, "film's_change": {"furthest_move": "O by 2.20 Å", "move_over_0.5_Å": "6 O, 1 Cl, 1 Ga and 3 Zn", "bonds_broken": "2 Ga–O and 1 Zn–O", "bonds_made": "1 Ga–O and 7 Zn–O"}, "saddle": {"its_unstable_mode_moves_most": "O", "its_anions": [{"atom": "Cl", "its_metals_(and_how_many_O_each_has)": "Ga at 2.42 Å (3 O), Zn at 2.58 Å (3 O)", "Bader_charge_e": -0.68}], "moving_O's_metals": "Ga at 1.83 Å (4 O), Zn at 1.90 Å (4 O), Zn at 1.90 Å (5 O)", "atoms_within_3.5_Å_of_the_moving_O_xyz": "O 0.00 0.00 0.00; Ga 0.64 1.71 -0.04; Zn 0.23 -1.05 1.57; Zn -0.91 -1.00 -1.34; O -0.06 2.19 1.56; O -1.18 -2.35 0.56; Zn -1.80 1.33 1.51; O 2.46 1.47 0.07; O 0.03 -0.24 -2.89; O -0.09 2.45 -1.61; O 2.17 -1.08 1.65; Ga 2.93 -0.33 0.16; O 0.31 -2.75 -1.69; O -2.85 -0.70 -1.46; Zn -2.95 -1.59 0.37; Zn 1.58 -1.53 -2.58; O -2.99 -0.15 1.68", "imaginary_wavenumber_cm⁻¹": 90}, "end": {"it_is": "a chloride ion", "its_anions": [{"atom": "Cl", "its_metals_(and_how_many_O_each_has)": "Ga at 2.32 Å (3 O)", "Bader_charge_e": -0.68}]}, "end_over_the_start_eV": {"r²SCAN": 1.45, "HSE06": 1.52, "DD-PBE0": 1.54, "HISS": 1.7, "HSE06, relaxed": 1.51}, "barrier_eV": {"r²SCAN": 1.89, "HSE06": 1.97, "DD-PBE0": 1.99, "HISS": 2.09, "HSE06, relaxed": 1.97}, "barrier's_range_across_methods": {"eV": 0.2, "percent_of_their_mean": 10}, "zero-point_change_eV": -0.03, "rates": {"100 °C": {"prefactor_THz": 110.0, "log10_of_the_rate_per_second": {"r²SCAN": -11.5, "HSE06": -12.6, "DD-PBE0": -12.9, "HISS": -14.3, "HSE06, relaxed": -12.5}, "range_in_decades": 2.7}, "250 °C": {"prefactor_THz": 110.0, "log10_of_the_rate_per_second": {"r²SCAN": -4.2, "HSE06": -5.0, "DD-PBE0": -5.2, "HISS": -6.2, "HSE06, relaxed": -4.9}, "range_in_decades": 1.9}, "400 °C": {"prefactor_THz": 110.0, "log10_of_the_rate_per_second": {"r²SCAN": -0.2, "HSE06": -0.7, "DD-PBE0": -0.9, "HISS": -1.7, "HSE06, relaxed": -0.7}, "range_in_decades": 1.5}}}], "barriers_of_the_other_hops_that_were_found,_in_r²SCAN_at_the_lower_cutoff_eV": [2.82, 3.02, 3.07, 3.08]}], "note_on_the_runs": "A run of rough relaxations has up to four, with the time of all and the steps of the longest.", "run_times": ["rough r²SCAN relaxations of a search, in our DFT code, 6 runs (151 atoms): 85 to 777 s each on 4 vCPUs (AMD EPYC, Intel Xeon).", "rough r²SCAN bands, with their saddles and descents, in our DFT code, 35 runs (151 atoms): 169 to 2,465 s each on 4 vCPUs (AMD EPYC, AMD EPYC 9755, Intel Xeon).", "r²SCAN saddle search and single point, in our DFT code, 2 runs (151 atoms): 220 to 301 s each on 8 vCPUs (AMD EPYC 9755).", "single points in HSE06, DD-PBE0, HISS, with the search for lower states, in our DFT code, 4 runs (151 atoms): 36 to 69 s each on one H100.", "HSE06 saddle search and single point, in our DFT code, 2 runs (151 atoms): 23 to 37 s each on one H100.", "r²SCAN relaxation and single point, in our DFT code, 2 runs (151 atoms): 158 to 245 s each on 8 vCPUs (AMD EPYC 9755).", "HSE06 relaxation and single point, in our DFT code, 2 runs (151 atoms): 21 s each on one H100.", "the whole cell's rough r²SCAN force constants, by finite differences, in our DFT code, 3 runs (151 atoms): 133 to 146 s each on one H100."]}